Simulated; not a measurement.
{"title": "C (adatom) + Ge (top layer) → C (top layer) + Ge (adatom), on Ge(001)-2×1", "sort": "incorporation of an adatom", "process": "epitaxy on Ge from the vapour, or its doping, pretreatment or contamination", "equation": "C (adatom) + Ge (top layer) → C (top layer) + Ge (adatom)", "surface": "Ge(001)-2×1: rows of dimers, eight to a cell. It is clean.", "series": [{"series": "incorporation of an adatom, as the crystal changes (dopant: C; face: (001)-2×1; cover: none)", "what_changes": "the crystal", "here": "Ge"}, {"series": "incorporation of an adatom, as the dopant changes (crystal: Ge; face: (001)-2×1; cover: none)", "what_changes": "the dopant", "here": "C"}], "method": {"slab": "The slab has 7 atomic layers, and was built at the bulk's r²SCAN+rVV10 lattice constants. Its lowest two layers are held, as is the underside's ending of H. The top's reconstruction and cover were chosen, and weren't tested against others. For this record DFT relaxed all but the 64 held atoms of the slab's 145 (Ge₁₁₂CH₃₂), in a periodic cell of 16.00 by 16.00 Å at 90° (2.56 nm²) that is 22.5 Å high.", "dft": "Plane-wave PAW DFT in our DFT code, with a cutoff of 510 eV (around which the plane waves fade out), the single k-point (0.25, 0.25), Gaussian smearing of 0.02 eV and a dipole correction. Structures were converged on r²SCAN+rVV10's own forces, to 0.03 eV/Å unless a doubt says otherwise, by our optimiser, in which a learned potential only chooses the next point. Each energy is then a single point with a search for lower electronic states, magnetic ones included. The values in HSE06-D3(BJ), rev-vdW-DF2 and RPBE are such single points on r²SCAN+rVV10's structures, and not those methods' own minima or saddles. RPBE has no dispersion term, so can put a state that dispersion binds, as it does a large adsorbed molecule, far too high.", "search": "Where a state's sites or forms were searched, that was done with the potential PET-MAD (PET-MAD-S 1.6, learned from r²SCAN without spin), with D3(BJ) added. DFT relaxed the lowest few, and its lowest is given, passing over any that were seen to have split or swapped atoms. A lower form may exist.", "warnings": "The optimiser's points go through the program's interface for dynamics, which can warn of a trajectory's energy whenever the search jumps to an unrelated structure. A real change of electronic state at a given structure shows against its single point, and is then listed as a doubt."}, "known_errors": ["This sort of energy hasn't been checked against measurements.", "On our structures, mostly of non-metals, VASP's single points repeated 133 of r²SCAN+rVV10's barriers to 0.008 eV on average (1% of their mean size), and 159 reaction energies to 0.012 eV (1%). A finer k-mesh moved such values by under 0.01 eV on average (under 1%), and by 0.17 eV at most.", "Energies are electronic ones, extrapolated to no smearing, with no zero-point, thermal or entropy terms and no spin–orbit coupling. They hold for this slab and coverage, and the slab's size wasn't varied for this case."], "doubts": ["Some of these results are doubtful; see the notes after them."], "values": [{"quantity": "incorporation energy", "definition": "The change in energy as an adatom of C and one Ge atom of the top layer swap roles, which is negative where that is favoured. Each adatom is in the lowest place that was found near the site, other than those in which it enters the lattice, which can be lower. No path between the two was calculated.", "eV": {"r²SCAN+rVV10": -0.8, "HSE06-D3(BJ)": -0.83, "rev-vdW-DF2": -0.87, "RPBE": -0.98}, "agreement": "The slab's 3 methods with dispersion agree on the sign, and span 0.07 eV, or 9% of r²SCAN+rVV10's value. RPBE, without dispersion, has the same sign as r²SCAN+rVV10."}], "states": {"about": "All of these are r²SCAN+rVV10's, unless a key names another method. An atom's number is its place in the cell, and a bonded neighbour is any atom within about 1.3 times the sum of the covalent radii, which at a saddle can be a mere contact. Bader's charges are left out where their basins were doubtful, and on a slab with covalent bonds between like atoms, where their signs can mislead. Löwdin's are on another scale, and are too positive by the electrons that their orbitals miss, as their mean shows. A slab's gap and edges are those of the whole thin slab at its k-points, surface states and underside included, so they aren't the material's own. Those points omit Γ, so they can overstate even the slab's gap, and serve only to compare states. The dipole is the whole cell's, and is positive where its positive end is on top.", "each": [{"state": "C as an adatom", "formula": "Ge₁₁₂CH₃₂", "forms_relaxed_by_dft": 5, "bonded_neighbours_Å": {"C145": "Ge8 1.83, Ge7 1.87", "Ge11": "Ge27 2.44, Ge23 2.45, Ge12 2.51"}, "loewdin_charges_e": {"C145": -0.42, "Ge11": 0.2, "mean of all atoms": 0.03}, "gap_eV": {"r²SCAN+rVV10": 0.68, "HSE06-D3(BJ)": 1.0}, "band_edges_from_the_vacuum_eV": {"r²SCAN+rVV10": {"highest_filled": -5.12, "lowest_empty": -4.44}, "HSE06-D3(BJ)": {"highest_filled": -5.19, "lowest_empty": -4.19}}, "dipole_e_Å": -0.17, "positions_Å": "Ge7 7.97 3.99 15.88; Ge8 11.61 4.01 15.36; Ge11 9.03 8.02 14.91; Ge12 11.41 7.98 15.70; Ge23 8.11 5.89 14.09; Ge27 8.09 10.14 14.15; C145 9.78 4.00 15.42"}, {"state": "C in the top layer, and the Ge atom that it displaced as an adatom nearby", "formula": "Ge₁₁₂CH₃₂", "forms_relaxed_by_dft": 8, "bonded_neighbours_Å": {"Ge145": "C11 1.99, Ge12 2.48, Ge27 2.90", "C11": "Ge27 1.97, Ge23 1.98, Ge145 1.99, Ge12 2.26"}, "loewdin_charges_e": {"Ge145": 0.31, "C11": -0.69, "mean of all atoms": 0.03}, "gap_eV": {"r²SCAN+rVV10": 0.68, "HSE06-D3(BJ)": 1.02}, "band_edges_from_the_vacuum_eV": {"r²SCAN+rVV10": {"highest_filled": -5.06, "lowest_empty": -4.38}, "HSE06-D3(BJ)": {"highest_filled": -5.14, "lowest_empty": -4.12}}, "dipole_e_Å": -0.08, "positions_Å": "C11 8.75 8.06 14.76; Ge12 10.95 8.08 15.28; Ge23 8.15 6.30 14.09; Ge27 8.16 9.69 13.83; Ge145 8.99 8.98 16.51"}]}, "notes_on_the_results": {"doubts": ["The slab is bonded otherwise in the state “C in the top layer, and the Ge atom that it displaced as an adatom nearby” than in “C as an adatom” (Ge7–Ge8 formed), so the energy between them includes that rebuilding."]}, "run_times": ["relaxations with the learned potential PET-MAD and D3(BJ), 2 runs (145 atoms): 242 to 336 s each on 8 vCPUs (Intel Xeon).", "r²SCAN+rVV10 relaxation in our DFT code, with the learned potential PET-MAD choosing the steps, 14 runs (145 atoms): 129 to 539 s each on 16 vCPUs (AMD EPYC, Intel Xeon).", "r²SCAN+rVV10 single point in our DFT code, with a search for lower electronic states, 14 runs (145 atoms): 259 to 1,738 s each on 16 vCPUs (AMD EPYC, AMD EPYC 9755, Intel Xeon).", "rev-vdW-DF2 single point in our DFT code, with a search for lower electronic states, 2 runs (145 atoms): 181 to 182 s each on 16 vCPUs (AMD EPYC).", "RPBE single point in our DFT code, with a search for lower electronic states, 2 runs (145 atoms): 293 to 320 s each on 16 vCPUs (AMD EPYC 9755, Intel Xeon).", "a run of our DFT code that needed more memory, 2 runs (145 atoms): 678 to 719 s each on 16 vCPUs (AMD EPYC, Intel Xeon).", "HSE06-D3(BJ) single point in our DFT code, with a search for lower electronic states, 2 runs (145 atoms): 1,693 to 2,031 s each on 32 vCPUs (AMD EPYC 9755, Intel Xeon)."]}